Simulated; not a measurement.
{"formula": "K2IrTe3O12", "space_group": "C2/m", "property": "effective masses", "method": {"name": "r²SCAN without spin–orbit coupling or phonons, as the bare bands' conductivity masses, averaged over each edge's carriers at 300 K", "program": "The DFT code and BoltzTraP2 26.3.1"}, "notes": ["A carrier's mass is the harmonic mean over directions.", "The distance to the next band is the least at one k-point, among the states within 0.1 eV of the edge.", "Spin–orbit coupling on its heavy atoms can change the masses markedly.", "The moments are held in their order, which a real crystal may have lost at 300 K. Another order, even of nearly the same energy, can halve or double a heavy mass.", "Values are capped at 50 mₑ. A heavier mass is only rough, and the interpolation's noise can make it far too light.", "The remaining notes are on the crystal's structure and ground state.", "The magnetic orders were compared without spin–orbit coupling, which is strong on Ir, and can change which is lowest.", "r²SCAN can choose the wrong magnetic order, or give one to a crystal that really has none."], "caution": "Some of these results are doubtful; see the notes after them.", "values": {"electron_mass_mₑ": 23, "electron_masses_by_direction_mₑ": {"at 11° from the normal to the bc plane": 12, "along b": 34, "at 11° from c": "over 50"}, "electron_density_of_states_mass_mₑ": 14, "effective_density_of_conduction_states_at_300_K_per_cm3": 1.3e+21, "distance_to_the_next_conduction_band_of_its_spin_eV": 0.66, "hole_mass_mₑ": 3.1, "hole_masses_by_direction_mₑ": {"along c": 1.2, "along b": 9.1, "normal to the bc plane": "over 50"}, "hole_density_of_states_mass_mₑ": 4.2, "effective_density_of_valence_states_at_300_K_per_cm3": 2.1e+20, "distance_to_the_next_valence_band_of_its_spin_eV": 0.19}, "structure": {"cell": {"a": 12.1, "b": 7.203, "c": 7.063, "beta": 123.39}, "sites": [["K", "4i", 0.364, 0, 0.6117], ["Ir", "2a", 0, 0, 0], ["Te", "2c", 0, 0, 0.5], ["Te", "4e", 0.25, 0.25, 0], ["O", "4i", 0.0813, 0, 0.3381], ["O", "4i", 0.3229, 0, 0.0631], ["O", "8j", 0.1213, 0.1992, 0.6825], ["O", "8j", 0.1328, 0.1969, 0.0937]], "relaxed_in": "r²SCAN", "starting_structure": "a guess, made by putting other elements into another crystal's structure, and relaxing or resizing it with learned potentials"}, "ground_state": {"method": "r²SCAN", "program": "dft", "energy_above_hull_meV_per_atom": 0, "magnetic_order": "antiferromagnetic"}, "notes_on_the_results": {"notes": ["Electrons: 12.5 mₑ at 11° from the normal to the bc plane, 34.0 along b and 52 at 11° from c, with a harmonic mean of 23.3. Their density-of-states mass, with all bands and valleys, is 14.2 mₑ. At the edge's own wavevector, the next band of its spin lies 1.01 eV higher. Among the states within 0.1 eV of the edge, that vertical distance falls to about 0.66 eV.", "Holes: 1.20 mₑ along c, 9.11 along b and 61 normal to the bc plane, with a harmonic mean of 3.13. Their density-of-states mass, with all bands and valleys, is 4.16 mₑ. At the edge's own wavevector, the next band of its spin lies 0.26 eV lower. Among the states within 0.1 eV of the edge, that vertical distance falls to about 0.19 eV.", "The gap of these bands, 0.47 eV, is well under HSE06's, 1.70, but HSE06 can overstate the gaps of such compounds, so either may be the nearer.", "The real crystal may be a metal, without these band edges.", "The magnetic cell is twice as large as the crystal's primitive cell. That folds the bands, so the next band can be the same one, brought from another wavevector.", "The remaining notes are on the crystal's structure and ground state.", "The crystal's relaxation began in space group R-3m with 18 atoms in the primitive cell, and didn't keep that symmetry.", "The ground state's band edges weren't searched for again with spin–orbit coupling, so its gap with that may be too wide.", "Without a U, the gap in r²SCAN of a compound with moments on an open d shell can be several times too narrow."], "on_the_method": {"known_error": "We have no test on magnets or on bands as narrow as its electrons' and holes', whose masses depend strongly on the functional, and whose real carriers often hop as small polarons."}}, "run_times": {"this_property": ["r²SCAN single point with band energies, 6 runs (36 atoms, 90 k-points, spin-polarised): from 24 s (bands at 1 k-point) to 4.3 min (bands at 320 k-points) on 16 vCPUs (Intel Xeon), summing to 13 min.", "BoltzTraP2, band interpolation and Boltzmann transport (36 atoms, 6 bands, 474 irreducible k-points): 3 s on 4 vCPUs (AMD EPYC).", "Together these used 3.5 vCPU-hours."]}}